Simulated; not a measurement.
{"series": "W clusters on θ-TaN(0001), with a full layer of NH in the places of the next N", "what_changes": "the number of atoms", "about": "These values are gathered from the members' own records, and the series may have further members that aren't given here. A pair of members is compared in the methods that have both. The methods disagree on it if two put it in opposite orders, each by more than any stated margin, and it's otherwise too close to tell if one is within that margin. Signs are counted likewise. A percentage is null where the mean size is within the margin. Agreement between methods doesn't show that they're right.", "quantities": [{"quantity": "heaped less flat, for the whole cluster (positive if flat is lower), in eV", "methods_and_checks": ["Slab DFT in our DFT code, on the lowest flat and heaped clusters that a search with learned potentials and DFT found. Each semilocal method relaxed those, and any hybrid's or VASP's values are single points. A positive binding is a gain. One that breaks or much stretches a bond of the slab counts as reacted, and is used only where no other was found, or where most clusters react. A cluster is heaped if an atom sits on top of others, or stands over 1.2 Å above one and clearly further from the slab, so an upright one counts. Any other is called flat, and can be tilted, puckered or even three-dimensional. Either may be a saddle. This method missed our own marks against measurements. In r²SCAN+rVV10, dimers' binding on metals had a median error of 47% (0.09 eV; always guessing the measured median gives 34%), too strong in 6 of 14, with the right sign in 10 of 11 changes over 0.1 eV. Lone atoms' binding, nearly all on metals, had a median error of 26% (0.53 eV; always guessing the measured median gives 15%), too strong in 21 of 26, with the right sign in 48 of 62 changes over 0.1 eV. Whether the flat cluster of six is the lower gave the observed wetting in 50 of 59 pairs, and wrongly said 'wets' in 9 and 'does not wet' in 0, while guessing that metals alone are wetted gets 50. No nitride, silica or passivated face was among these. The search can miss a form's lowest cluster, and the slab, its mesh or a sheet's cell can be too small. A search of twice the effort from another seed, on 25 random pairs whose surface mostly stays intact, ended over 0.1 eV lower for 8 of 129 structures and as much higher for 1 (by at most 1.2 eV, or 11% of that one's binding against free atoms). It found 6 forms that the first hadn't, and missed 3. With a denser mesh (and a metal one layer thicker) or a wider sheet, the binding per atom of 12 clusters of four against free atoms moved by at most 0.09 eV (2%). Heaped less flat moved by at most 0.11 eV (10% of its mean size), but for one case whose new search missed the lowest heap, by 2.0 eV."], "members": [{"member": "2 atoms", "note": "A reacted structure lies 4.9 eV lower in PBEsol. Its own record lists doubts.", "PBEsol": 0.88, "r²SCAN+rVV10": 0.53, "RPBE": -0.07}, {"member": "3 atoms", "note": "A reacted structure lies 4.9 eV lower in PBEsol. Its own record lists doubts.", "PBEsol": -3.19, "r²SCAN+rVV10": -2.74, "RPBE": -3.05}, {"member": "4 atoms", "note": "Its flat form's atoms differ in height by 1.6 Å, so that form isn't a level layer. A reacted structure lies 6.6 eV lower in PBEsol. Its own record lists doubts.", "PBEsol": -3.69, "r²SCAN+rVV10": -3.34}, {"member": "5 atoms", "note": "A reacted structure lies 6.8 eV lower in PBEsol. Its own record lists doubts.", "PBEsol": -5.49, "r²SCAN+rVV10": -4.97}, {"member": "6 atoms", "note": "A reacted structure lies 8.5 eV lower in PBEsol. Its own record lists doubts.", "PBEsol": -5.63, "r²SCAN+rVV10": -5.14}], "agreement": {"margin": 0.05, "all methods": {"on_each_member's_sign": {"agree": 4, "disagree": 1}, "on_each_pair's_order": {"agree": 10, "disagree": 0}}, "r²SCAN+rVV10 against PBEsol": {"on_each_member's_sign": {"agree": 5, "disagree": 0}, "on_each_pair's_order": {"agree": 10, "disagree": 0}, "mean_difference": 0.292, "mean_absolute_difference_as_percent_of_the_mean_size": 11.4, "mean_absolute_difference_in_changes_between_members_as_percent_of_their_mean_size": 12.3}, "RPBE against PBEsol": {"on_each_member's_sign": {"agree": 1, "disagree": 1}, "on_each_pair's_order": {"agree": 1, "disagree": 0}, "mean_difference": -0.405, "mean_absolute_difference_as_percent_of_the_mean_size": 26.8, "mean_absolute_difference_in_changes_between_members_as_percent_of_their_mean_size": 26.8}}}, {"quantity": "binding of the last atom, against a lone adatom, in eV", "methods_and_checks": ["Slab DFT in our DFT code, on the lowest flat and heaped clusters that a search with learned potentials and DFT found. Each semilocal method relaxed those, and any hybrid's or VASP's values are single points. A positive binding is a gain. One that breaks or much stretches a bond of the slab counts as reacted, and is used only where no other was found, or where most clusters react. A cluster is heaped if an atom sits on top of others, or stands over 1.2 Å above one and clearly further from the slab, so an upright one counts. Any other is called flat, and can be tilted, puckered or even three-dimensional. Either may be a saddle. This method missed our own marks against measurements. In r²SCAN+rVV10, dimers' binding on metals had a median error of 47% (0.09 eV; always guessing the measured median gives 34%), too strong in 6 of 14, with the right sign in 10 of 11 changes over 0.1 eV. Lone atoms' binding, nearly all on metals, had a median error of 26% (0.53 eV; always guessing the measured median gives 15%), too strong in 21 of 26, with the right sign in 48 of 62 changes over 0.1 eV. Whether the flat cluster of six is the lower gave the observed wetting in 50 of 59 pairs, and wrongly said 'wets' in 9 and 'does not wet' in 0, while guessing that metals alone are wetted gets 50. No nitride, silica or passivated face was among these. The search can miss a form's lowest cluster, and the slab, its mesh or a sheet's cell can be too small. A search of twice the effort from another seed, on 25 random pairs whose surface mostly stays intact, ended over 0.1 eV lower for 8 of 129 structures and as much higher for 1 (by at most 1.2 eV, or 11% of that one's binding against free atoms). It found 6 forms that the first hadn't, and missed 3. With a denser mesh (and a metal one layer thicker) or a wider sheet, the binding per atom of 12 clusters of four against free atoms moved by at most 0.09 eV (2%). Heaped less flat moved by at most 0.11 eV (10% of its mean size), but for one case whose new search missed the lowest heap, by 2.0 eV."], "members": [{"member": "2 atoms", "note": "A reacted structure lies 4.9 eV lower in PBEsol. Its own record lists doubts.", "PBEsol": 0.66, "RPBE": 0.51}, {"member": "3 atoms", "note": "A reacted structure lies 4.9 eV lower in PBEsol. Its own record lists doubts.", "PBEsol": 1.75, "r²SCAN+rVV10": 1.58, "RPBE": 2.09}, {"member": "4 atoms", "note": "Its flat form's atoms differ in height by 1.6 Å, so that form isn't a level layer. A reacted structure lies 6.6 eV lower in PBEsol. Its own record lists doubts.", "PBEsol": 1.89, "r²SCAN+rVV10": 1.53, "RPBE": 1.51}, {"member": "5 atoms", "note": "A reacted structure lies 6.8 eV lower in PBEsol. Its own record lists doubts.", "PBEsol": 1.07, "r²SCAN+rVV10": 0.81}, {"member": "6 atoms", "note": "A reacted structure lies 8.5 eV lower in PBEsol. Its own record lists doubts.", "PBEsol": 1.57, "r²SCAN+rVV10": 1.44}]}, {"quantity": "energy per atom over the bulk metal, in eV", "methods_and_checks": ["Slab DFT in our DFT code, on the lowest flat and heaped clusters that a search with learned potentials and DFT found. Each semilocal method relaxed those, and any hybrid's or VASP's values are single points. A positive binding is a gain. One that breaks or much stretches a bond of the slab counts as reacted, and is used only where no other was found, or where most clusters react. A cluster is heaped if an atom sits on top of others, or stands over 1.2 Å above one and clearly further from the slab, so an upright one counts. Any other is called flat, and can be tilted, puckered or even three-dimensional. Either may be a saddle. This method missed our own marks against measurements. In r²SCAN+rVV10, dimers' binding on metals had a median error of 47% (0.09 eV; always guessing the measured median gives 34%), too strong in 6 of 14, with the right sign in 10 of 11 changes over 0.1 eV. Lone atoms' binding, nearly all on metals, had a median error of 26% (0.53 eV; always guessing the measured median gives 15%), too strong in 21 of 26, with the right sign in 48 of 62 changes over 0.1 eV. Whether the flat cluster of six is the lower gave the observed wetting in 50 of 59 pairs, and wrongly said 'wets' in 9 and 'does not wet' in 0, while guessing that metals alone are wetted gets 50. No nitride, silica or passivated face was among these. The search can miss a form's lowest cluster, and the slab, its mesh or a sheet's cell can be too small. A search of twice the effort from another seed, on 25 random pairs whose surface mostly stays intact, ended over 0.1 eV lower for 8 of 129 structures and as much higher for 1 (by at most 1.2 eV, or 11% of that one's binding against free atoms). It found 6 forms that the first hadn't, and missed 3. With a denser mesh (and a metal one layer thicker) or a wider sheet, the binding per atom of 12 clusters of four against free atoms moved by at most 0.09 eV (2%). Heaped less flat moved by at most 0.11 eV (10% of its mean size), but for one case whose new search missed the lowest heap, by 2.0 eV."], "members": [{"member": "2 atoms", "note": "A reacted structure lies 4.9 eV lower in PBEsol. Its own record lists doubts.", "PBEsol": 3.73, "r²SCAN+rVV10": 3.79, "RPBE": 3.83}, {"member": "3 atoms", "note": "A reacted structure lies 4.9 eV lower in PBEsol. Its own record lists doubts.", "PBEsol": 3.26, "r²SCAN+rVV10": 3.33, "RPBE": 3.22}, {"member": "4 atoms", "note": "Its flat form's atoms differ in height by 1.6 Å, so that form isn't a level layer. A reacted structure lies 6.6 eV lower in PBEsol. Its own record lists doubts.", "PBEsol": 2.98, "r²SCAN+rVV10": 3.11, "RPBE": 3.05}, {"member": "5 atoms", "note": "A reacted structure lies 6.8 eV lower in PBEsol. Its own record lists doubts.", "PBEsol": 2.98, "r²SCAN+rVV10": 3.13}, {"member": "6 atoms", "note": "A reacted structure lies 8.5 eV lower in PBEsol. Its own record lists doubts.", "PBEsol": 2.9, "r²SCAN+rVV10": 3.03}], "agreement": {"margin": 0.04, "all methods": {"on_each_member's_sign": {"agree": 5, "disagree": 0}, "on_each_pair's_order": {"agree": 9, "disagree": 0, "too_close_to_tell": 1}}, "r²SCAN+rVV10 against PBEsol": {"on_each_member's_sign": {"agree": 5, "disagree": 0}, "on_each_pair's_order": {"agree": 9, "disagree": 0, "too_close_to_tell": 1}, "mean_difference": 0.108, "mean_absolute_difference_as_percent_of_the_mean_size": 3.4, "mean_absolute_difference_in_changes_between_members_as_percent_of_their_mean_size": 12.4}, "RPBE against PBEsol": {"on_each_member's_sign": {"agree": 3, "disagree": 0}, "on_each_pair's_order": {"agree": 3, "disagree": 0}, "mean_difference": 0.0433, "mean_absolute_difference_as_percent_of_the_mean_size": 2.1, "mean_absolute_difference_in_changes_between_members_as_percent_of_their_mean_size": 18.7}}}]}